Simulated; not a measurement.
{"material": "Pm-3m CoAl(110) on F-43m GaN(110)", "family": "metals on semiconductors and insulators", "design": {"substrate": "GaN F-43m", "film": "CoAl", "fit": 1}, "method": "One abrupt interface between two stoichiometric slabs in vacuum, at 0 K, with the film strained to the substrate. Indices are on the axes of each space group's standard setting. Each crystal was relaxed beforehand in r²SCAN+rVV10 in VASP. The learned potential PET-MAD ranked its faces and endings, and with D3 chose the arrangement, and but for magnetic metals and some other magnets set the film's thinning and inner displacements and each slab's far face, which DFT holds as they are. r²SCAN+rVV10 in our DFT code (PAW, 480 eV, dipole correction) relaxed up to 6 Å on each side of the interface, and the same atoms of each slab alone, for up to three pairs of endings. The values are those of the pair with the highest work of separation less the cost of its two cuts, which is the potential's less what the bare slabs gain in DFT. Band edges are those of the unstrained bulk crystals in HSE06, plus any spin–orbit shift from r²SCAN in VASP, lined up by the atoms' potentials in each slab's middle, and followed to the interface along any field there.", "check_against_measurements": {"summary": "The barriers were compared with published measurements on 249 pairs, whatever face was measured and with a pair's two barriers related by its measured gap, and were 0.45 eV off for electrons and 0.53 for holes (root mean square), with the largest misses on wide gaps. Their differences between two substrates under one metal beat predicting none, though for electrons only narrowly without the gaps of over 5 eV, but those between two metals on one substrate didn't: they were 0.44 eV off against 0.38, though 70% of those measured at 0.2 eV or more had the right sign. The works were compared with those of 62 pairs, mostly from liquid drops on ceramics or glass and then raised by 28% (the median by which the solid metals' calculated surface energies exceed their liquids' measured surface tensions), and were 0.76 J/m² too high on average, most of all on nitrides, SiC and diamond, and their differences were worse than predicting none (1.04 against 0.54 J/m²). The dipole is unchecked. Where two metals' barriers were calculated to differ by 0.65 eV or more, the measured difference was typically a third of that, so a ranking of metals is the calculation's, and may not hold in real contacts. The 25 electron barriers that were calculated at 0.6 eV or less, with 1.5 eV or more for holes, were 0.5 eV too low on average. About a fifth of the library was added after this comparison: most of its magnets, ordered alloys and semimetals, every crystal of over 24 atoms, and those with Pr, Nd or a noble gas. Eleven electron barriers with those metals, seven of them Cr's, were then 0.77 eV off, or 0.43 without Cr on BN, which was 2.2 eV too low. Three more were stopped unfinished.", "properties": {"electron barrier": {"bar": "missed, with an error in a change of substrate of 0.63 eV, against a bar of 0.40 and 1.31 for predicting no change", "least_change_taken_as_resolved": "0.65 eV"}, "hole barrier": {"bar": "missed, with an error in a change of substrate of 0.80 eV, against a bar of 0.40 and 1.71 for predicting no change", "least_change_taken_as_resolved": "0.8 eV"}}, "failed": {"a barrier's change between two metals on one substrate": "an error of 0.44 eV, against a bar of 0.40 and 0.38 for predicting no change", "work of separation": "an error in a change of 1.04 J/m², against a bar of 0.45 and 0.54 for predicting no change"}}, "known_limit": "Against measurements of liquid metals on crystals with a gap, this method's works of separation did worse than predicting no change. They are those of ideal, clean faces, and can be many times the measured ones, above all on diamond, SiC and nitrides. Our DFT code often warns that a k-mesh, which is shifted off Γ, lacks the crystal's symmetry. For 107 bulk crystals with that warning, the HSE06 gaps were within 0.1 eV of VASP's. Its effect on the slabs is untested.", "warnings": ["Nothing tests how far the two crystals would react in time, or whether this interface could be grown. Other faces, endings or oxygen contents can give very different values."], "substrate": {"formula": "GaN", "space_group": "F-43m", "lattice_lengths_A": [4.497, 4.497, 4.497], "face": "(110)", "cells_in_the_ending": 1, "outer_planes_before_relaxing": "GaN, GaN at 1.6 Å", "on_the_relaxed_bare_face": "each element's outermost atom lies at a depth of 0.0 Å for N and 0.2 Å for Ga", "hse06_gap_eV": 3.0, "r2scan_rvv10_gap_without_spin_orbit_coupling_eV": 2.14, "spin_orbit_coupling_included": true, "bare_ionisation_energy_eV": 6.66, "bare_electron_affinity_eV": 3.66}, "film": {"formula": "CoAl", "space_group": "Pm-3m", "lattice_lengths_A": [2.817, 2.817, 2.817], "face": "(110)", "cells_in_the_ending": 1, "outer_planes_before_relaxing": "CoAl, CoAl at 2.0 Å", "on_the_relaxed_bare_face": "each element's outermost atom lies at a depth of 0.0 Å for Al and 0.2 Å for Co", "note": "The lattice lengths are the unstrained crystal's, and the bare levels the strained film's.", "bare_work_function_eV": 5.0}, "fit": "4 cells of CoAl(110) on 3 of GaN(110), with [001] along [1-1-2], in 42.9 Å² and 120 atoms; the film is strained by −2.2% and −2.2% in the plane and +0.9% along its normal", "values": {"electron_barrier_eV": 0.96, "hole_barrier_eV": 2.04, "work_of_separation_J_per_m2": 2.21, "shortest_distance_across_A": 1.91, "interface_dipole_eV": 0.38}, "standard_errors": {}, "definitions": {"electron_barrier_eV": "The substrate's conduction edge less the Fermi level.", "hole_barrier_eV": "The Fermi level less the substrate's valence edge.", "work_of_separation_J_per_m2": "The energy to part the interface into two relaxed slabs, with the film still strained.", "shortest_distance_across_A": "The shortest distance between an atom of the substrate and one of the film.", "interface_dipole_eV": "How far joining raises the film's levels against the substrate's, from where a common vacuum level puts them."}, "search": ["the learned potential PET-MAD, with D3's dispersion, relaxed 32 placings, and has a work of separation of 2.31 J/m² for this one", "GaN ends, before relaxing and in one cell of its face, in GaN, GaN at 1.6 Å", "CoAl ends, before relaxing and in one cell of its face, in CoAl, CoAl at 2.0 Å"], "other_endings": [], "bonding": "shortest distance across 1.91 Å (Al–N, the film's atom first); contacts within 1.17 times their covalent radii and 0.7 Å of both atoms' shortest: Al–N 7.0 per nm² at 1.91–2.12 Å, Co–N 4.7 per nm² at 2.17 Å, Co–Ga 9.3 per nm² at 2.37–2.65 Å, Al–Ga 9.3 per nm² at 2.45–2.80 Å", "structure": {"cell_A": [[3.18, 4.497, 0.0], [-6.359, 4.497, 0.0], [0.0, 0.0, 43.2]], "symbols": "Ga N Ga N Ga N Ga N Ga N Ga N Ga N Ga N Ga N Ga N Ga N Ga N Ga N Ga N Ga N Ga N Ga N Ga N Ga N Ga N Ga N Ga N Ga N Ga N Ga N Ga N Ga N Ga N Ga N Ga N Ga N Ga N Ga N Ga N Ga N Ga N Co Al Co Al Co Al Co Al Co Al Co Al Co Al Co Al Co Al Co Al Co Al Co Al Co Al Co Al Co Al Co Al Co Al Co Al Co Al Co Al Co Al Co Al Co Al Co Al", "substrate_atoms": 72, "positions_from_the_learned_potential_A": [[-1.59, 6.96, 7.0], [-3.18, 3.36, 6.78], [-3.18, 4.51, 8.33], [-1.59, 5.61, 8.37], [-1.59, 6.75, 9.99], [-3.18, 7.88, 9.96], [-3.18, 4.5, 11.55], [-1.59, 5.62, 11.55], [-1.59, 6.74, 13.14], [-3.18, 7.87, 13.14], [-0.0, 4.5, 14.73], [-1.59, 5.62, 14.73], [-1.59, 6.74, 16.32], [-3.18, 3.37, 16.32], [-3.18, 4.5, 17.91], [-1.59, 5.62, 17.91], [-1.59, 6.75, 19.47], [-3.19, 7.87, 19.49], [-3.17, 4.5, 21.06], [-1.58, 5.61, 21.03], [-1.55, 6.74, 22.58], [-3.18, 7.8, 22.57], [-3.24, 4.67, 24.12], [-1.57, 5.61, 24.09], [1.59, 2.47, 7.0], [-3.18, 7.86, 6.78], [0.0, 0.02, 8.33], [-4.77, 5.61, 8.37], [1.59, 2.26, 9.99], [0.0, 3.38, 9.96], [0.0, 0.0, 11.55], [-4.77, 5.62, 11.55], [1.59, 2.25, 13.14], [0.0, 3.37, 13.14], [-3.18, 4.5, 14.73], [-4.77, 5.62, 14.73], [1.59, 2.25, 16.32], [-3.18, 7.87, 16.32], [0.0, 0.0, 17.91], [-4.77, 5.62, 17.91], [-4.77, 6.74, 19.49], [0.0, 3.37, 19.5], [-0.01, 0.02, 21.06], [-4.77, 5.61, 21.09], [1.55, 2.26, 22.65], [-0.01, 3.38, 22.67], [-3.09, 8.67, 24.22], [-4.9, 5.7, 24.29], [-1.59, 2.47, 7.0], [0.0, 3.36, 6.78], [0.0, 4.51, 8.33], [1.59, 5.61, 8.37], [-1.59, 2.26, 9.99], [-3.18, 3.38, 9.96], [-0.0, 4.5, 11.55], [-1.59, 1.12, 11.55], [-1.59, 2.25, 13.14], [-3.18, 3.37, 13.14], [3.18, 4.5, 14.73], [1.59, 5.62, 14.73], [-1.59, 2.25, 16.32], [-0.0, 3.37, 16.32], [-0.0, 4.5, 17.91], [-1.59, 1.12, 17.91], [-1.59, 2.24, 19.51], [-3.18, 3.37, 19.5], [0.0, 4.5, 21.08], [-1.6, 1.14, 21.14], [-1.58, 2.24, 22.79], [-3.18, 3.39, 22.69], [-0.01, 4.45, 24.29], [1.7, 5.54, 24.37], [-0.74, 7.0, 36.24], [-4.71, 4.75, 36.42], [-2.33, 8.12, 34.29], [-3.12, 3.63, 34.33], [-0.74, 7.0, 32.31], [-4.72, 4.75, 32.32], [-2.33, 8.12, 30.32], [-3.13, 3.63, 30.3], [-0.76, 6.97, 28.33], [-4.71, 4.76, 28.32], [-2.37, 8.16, 26.42], [-3.1, 3.58, 26.42], [2.44, 4.75, 36.24], [-1.53, 2.5, 36.42], [0.85, 5.87, 34.29], [0.05, 1.38, 34.33], [2.44, 4.75, 32.31], [-1.54, 2.5, 32.32], [0.85, 5.88, 30.33], [0.06, 1.38, 30.32], [2.46, 4.77, 28.34], [-1.53, 2.49, 28.33], [0.88, 5.91, 26.32], [0.01, 1.6, 25.73], [-2.33, 4.75, 36.24], [-3.12, 7.0, 36.42], [-3.92, 5.87, 34.29], [-1.54, 5.87, 34.33], [-2.33, 4.75, 32.31], [-3.13, 7.0, 32.32], [-3.92, 5.88, 30.32], [-1.54, 5.87, 30.32], [-2.32, 4.77, 28.32], [-3.14, 6.98, 28.28], [-4.0, 5.76, 26.27], [-1.57, 5.97, 25.96], [0.85, 2.5, 36.24], [0.05, 4.75, 36.42], [-0.74, 3.63, 34.29], [1.64, 3.63, 34.33], [0.85, 2.5, 32.31], [0.05, 4.75, 32.32], [-0.74, 3.63, 30.33], [1.65, 3.62, 30.3], [0.83, 2.48, 28.33], [0.08, 4.77, 28.33], [-0.7, 3.68, 26.46], [1.67, 3.62, 26.38]], "relaxed_positions_A": [[-1.59, 6.96, 7.0], [-3.18, 3.36, 6.78], [-3.18, 4.51, 8.33], [-1.59, 5.61, 8.37], [-1.59, 6.75, 9.99], [-3.18, 7.88, 9.96], [-3.18, 4.5, 11.55], [-1.59, 5.62, 11.55], [-1.59, 6.74, 13.14], [-3.18, 7.87, 13.14], [0.0, 4.5, 14.73], [-1.59, 5.62, 14.73], [-1.59, 6.74, 16.32], [-3.18, 3.37, 16.32], [-3.18, 4.5, 17.91], [-1.59, 5.62, 17.91], [-1.59, 6.75, 19.48], [-3.19, 7.87, 19.49], [-3.17, 4.5, 21.07], [-1.58, 5.61, 21.03], [-1.56, 6.73, 22.59], [-3.18, 7.8, 22.57], [-3.24, 4.63, 24.14], [-1.58, 5.6, 24.1], [1.59, 2.47, 7.0], [-3.18, 7.86, 6.78], [0.0, 0.02, 8.33], [-4.77, 5.61, 8.37], [1.59, 2.26, 9.99], [0.0, 3.38, 9.96], [0.0, 0.0, 11.55], [-4.77, 5.62, 11.55], [1.59, 2.25, 13.14], [0.0, 3.37, 13.14], [-3.18, 4.5, 14.73], [-4.77, 5.62, 14.73], [1.59, 2.25, 16.32], [-3.18, 7.87, 16.32], [0.0, 0.0, 17.91], [-4.77, 5.62, 17.91], [-4.77, 6.74, 19.5], [0.0, 3.37, 19.5], [-0.02, 0.01, 21.06], [-4.77, 5.61, 21.09], [1.55, 2.26, 22.66], [-0.01, 3.37, 22.67], [-3.08, 8.68, 24.23], [-4.89, 5.7, 24.3], [-1.59, 2.47, 7.0], [0.0, 3.36, 6.78], [0.0, 4.51, 8.33], [1.59, 5.61, 8.37], [-1.59, 2.26, 9.99], [-3.18, 3.38, 9.96], [0.0, 4.5, 11.55], [-1.59, 1.12, 11.55], [-1.59, 2.25, 13.14], [-3.18, 3.37, 13.14], [3.18, 4.5, 14.73], [1.59, 5.62, 14.73], [-1.59, 2.25, 16.32], [0.0, 3.37, 16.32], [0.0, 4.5, 17.91], [-1.59, 1.12, 17.91], [-1.59, 2.25, 19.52], [-3.18, 3.37, 19.5], [-0.0, 4.5, 21.08], [-1.6, 1.14, 21.13], [-1.58, 2.23, 22.78], [-3.18, 3.38, 22.68], [-0.0, 4.45, 24.3], [1.7, 5.55, 24.36], [-0.74, 7.01, 36.29], [-4.71, 4.76, 36.47], [-2.33, 8.13, 34.34], [-3.12, 3.63, 34.38], [-0.74, 7.0, 32.36], [-4.71, 4.76, 32.37], [-2.33, 8.12, 30.35], [-3.12, 3.63, 30.34], [-0.75, 6.98, 28.35], [-4.71, 4.76, 28.34], [-2.37, 8.17, 26.43], [-3.11, 3.59, 26.45], [2.44, 4.76, 36.29], [-1.53, 2.51, 36.47], [0.85, 5.88, 34.34], [0.06, 1.38, 34.38], [2.44, 4.76, 32.36], [-1.53, 2.51, 32.37], [0.85, 5.88, 30.36], [0.06, 1.38, 30.36], [2.46, 4.78, 28.35], [-1.53, 2.5, 28.34], [0.87, 5.92, 26.33], [0.0, 1.59, 25.78], [-2.33, 4.76, 36.29], [-3.12, 7.01, 36.47], [-3.92, 5.88, 34.34], [-1.53, 5.88, 34.38], [-2.33, 4.76, 32.36], [-3.12, 7.0, 32.37], [-3.91, 5.88, 30.35], [-1.53, 5.88, 30.36], [-2.32, 4.78, 28.34], [-3.14, 6.99, 28.3], [-4.0, 5.78, 26.28], [-1.58, 5.98, 25.97], [0.85, 2.51, 36.29], [0.06, 4.76, 36.47], [-0.74, 3.63, 34.34], [1.65, 3.63, 34.38], [0.85, 2.51, 32.36], [0.06, 4.76, 32.37], [-0.74, 3.63, 30.35], [1.65, 3.63, 30.33], [0.84, 2.48, 28.34], [0.08, 4.78, 28.35], [-0.7, 3.7, 26.46], [1.67, 3.63, 26.39]], "largest_force_eV_per_A": 0.056}, "run_times": ["structure search with the learned potential PET-MAD and D3 (120 atoms): 236 s on 16 vCPUs (AMD EPYC).", "r²SCAN+rVV10 potentials and edges of a bulk crystal in our DFT code (2 atoms): 6 s on 16 vCPUs (AMD EPYC).", "HSE06 band edges of a bulk crystal in our DFT code (2 atoms): 4 s on 16 vCPUs (AMD EPYC).", "r²SCAN+rVV10 relaxation of a slab in our DFT code, 3 runs (48 to 120 atoms): 52 to 460 s each on 16 vCPUs (AMD EPYC, Intel Xeon).", "r²SCAN+rVV10 single point of a slab in our DFT code, 3 runs (48 to 120 atoms): 47 to 265 s each on 16 vCPUs (AMD EPYC, Intel Xeon)."]}